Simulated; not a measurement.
{"formula": "AcOsSi2", "space_group": "P2_1/m", "property": "orbital make-up of the electronic states", "method": {"name": "r²SCAN, with Löwdin's projections of the states", "program": "our DFT code", "known_error": "In our tests on 61 crystals, our DFT code and VASP agreed within 0.05 eV on a centre and 1 point on a share nine times in ten, but another choice of orbitals often changes a share by 10 to 60% of itself, and typically moves a centre by 0.1 eV, or by 0.3 for an early metal's d and 0.7 for a metal's p."}, "notes": ["Our DFT code projects the states on free atoms' orbitals, made orthogonal by Löwdin's method, and our own script averages over energy, so counts and shares are approximate.", "A shell's centre is the mean energy of the middle 80% of its filled states, over all its element's atoms, and its marks are the means around their 10% and 90% points. Its count includes its share of the bonds, so a formally empty shell has one too.", "Energies are from the Fermi level, and states are counted down to −12 eV, or −17 for Ac 6d and Si 3p. A shell may have gaps between its marks, so its centre is a mean and needn't be a level. Weight in a distant band can pull a mark far out, and the centre too.", "Densities of states are of both spins, and are converged to about 5%, except beside narrow peaks and in dips. Those at the Fermi level are averaged over about 0.1 eV, so beside a steep edge they take in its tail.", "The rest of the states lies in shells that aren't named, such as most elements' outer s, or in no orbital, as between the atoms. Most metals' empty p shells aren't projected on, so their neighbours' counts and shares take in part of that weight.", "The d shell of Ac is wide enough to take in part of the neighbours' states, so its weight in the filled states and at the Fermi level can be too high.", "The f shell of Ac is empty in the free atom, so its count is mixed in from other states, and its weight in the filled states and at the Fermi level depends much on the projection.", "These states are calculated without spin–orbit coupling, which would split Os 5d."], "values": {"filled_shells": {"Ac 6d": {"electrons_per_atom": 2.4, "centre_eV": -3.13, "lower_mark_eV": -8.7, "upper_mark_eV": -0.5}, "Ac 5f": {"electrons_per_atom": 0.5, "centre_eV": -3.39, "lower_mark_eV": -8.2, "upper_mark_eV": -0.5}, "Os 5d": {"electrons_per_atom": 7.1, "centre_eV": -2.73, "lower_mark_eV": -5.5, "upper_mark_eV": -0.9}, "Si 3p": {"electrons_per_atom": 2.7, "centre_eV": -3.47, "lower_mark_eV": -8.4, "upper_mark_eV": -0.9}}, "states_at_the_fermi_level_per_eV_per_atom": 0.39, "mean_states_per_eV_per_atom_in_ranges_from_the_fermi_level": {"−1.5 to 0 eV": 0.65, "−0.3 to 0 eV": 0.45, "0 to 0.3 eV": 0.34, "0 to 1.5 eV": 0.41}, "shares_at_the_fermi_level_percent": {"Os 5d": 29, "Si 3p": 27, "Ac 6d": 27, "Ac 5f": 7, "the rest": 11}, "states_at_the_fermi_level_per_eV_per_atom_of_its_element": {"Ac 6d": 0.42, "Ac 5f": 0.11, "Os 5d": 0.46, "Si 3p": 0.21}}, "structure": {"cell": {"a": 4.6, "b": 4.293, "c": 8.498, "beta": 103.16}, "sites": [["Ac", "2e", 0.0979, 0.25, 0.2024], ["Os", "2e", 0.3775, 0.25, 0.6099], ["Si", "2e", 0.4571, 0.25, 0.9022], ["Si", "2e", 0.8244, 0.25, 0.5024]], "relaxed_in": "r²SCAN", "starting_structure": "a guess, made by putting other elements into another crystal's structure, and relaxing or resizing it with learned potentials"}, "ground_state": {"method": "r²SCAN", "program": "our DFT code", "energy_above_hull_meV_per_atom": 0, "magnetic_order": "none"}, "notes_on_the_results": {"notes": ["Within 1.5 eV of the Fermi level the density of states, per eV and atom and averaged over about 0.1 eV, is highest (0.98) at −1.25 eV. Within 1.5 eV of the Fermi level it is lowest (0.28) at +0.45 eV."]}, "run_times": {"this_property": ["Our DFT code, r²SCAN single point with density of states (8 atoms, 320 k-points, 1,800-point k-mesh for the density of states): 65 s on 16 vCPUs (Intel Xeon)."]}}